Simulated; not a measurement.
{"property": "cleavage with guests", "host": "TaN", "host_structure": "WC-type", "plane": "(1 0 -1 0)", "guest": "Re on Ta sites", "coverage": "2.95 per nm², which is 1 in 4 of the plane's own cells", "series": ["The cleavage of WC-type TaN on (1 0 -1 0), with guests on Ta sites, 1 in 4 cells", "The cleavage of WC-type TaN on (1 0 -1 0), with Re on Ta sites"], "definition": "The guests lie in an ordered sheet at the cut. The work of separation is the energy to part the crystal at a cut, per unit area, and so is the sum of the two new faces' energies. The rigid one moves the two sides apart with no atom relaxed, and the traction is its slope with the opening. The relaxed work's change for each guest is the guest's energy on the new face less that in the crystal, which is the segregation energy in Rice and Wang's theory of embrittlement. A negative one weakens the crystal. The number of guests is fixed, as in a fast fracture, and every cell is neutral. The relaxed work takes them from their lowest form in the crystal to their lowest on a face, and the rigid one parts the crystal as it has relaxed around them. The rigid values are those of one cut. The cut one layer further along, or one that leaves the guests on the other half, can be weaker. Other defects of the same atoms in the crystal, such as an interstitial guest beside a vacancy, weren't searched, and may be lower. The z axis is the plane's normal, so a slab's upper face is (1 0 -1 0).", "method": "r²SCAN in VASP 6.6.1 (a patched build), on 40 sites that are 12.7 Å thick, in a cell of 5.87 × 6.47 Å at 63°, with about 12.5 Å of vacuum once they're apart. The learned potential PET-MAD ranked the plane's cuts, of which r²SCAN's lowest was taken, and searched the clean faces for a reconstruction in this cell. It then relaxed the guest from the faces' outermost Ta sites, and from each sort of Ta site in the crystal, in 34 relaxations. r²SCAN relaxed the lowest forms, and every value and structure here is DFT's. In the crystal the plane's lattice and the cell's lean were held, and its height relaxed on the coarser mesh, so the traction at no opening isn't quite zero. Moments were tried with the guest in the crystal and on a face. In the guest's relaxations, the host's own atoms were given moments only on a face whose clean form has some. Proposed forms in which a layer peels off were left out, since in a metastable crystal they begin another phase. So were clean faces on which the search's heat or hard shakes had put an atom on another element's site, or sunk one metal below another, which takes diffusion. The slab's middle, with 8 of its atoms, was held as in the crystal. The rest was relaxed on 16 k-points, and the energy is on 48 k-points, with Methfessel–Paxton smearing of 0.2 eV and, where its faces differ, a dipole correction. A relaxation had that only if the slab has a gap and its two vacuum levels differ by over 1 eV. The closed cell has the same points in the plane, and its cut was opened by lengthening its third vector, with fewer points along that as it opens, which can move the curve's tail by up to 3% of the work. All values are from plane waves to 600 eV and the PAW datasets Ta_sv_GW, N_GW_new and Re_sv_GW (but Re_pv in PBEsol). Stresses were corrected for the basis's Pulay stress. Moments, parallel on each face, were tried on any d elements among the atoms that lose bonds, and then also on any C or N that loses about three or more. A magnetic state is given if it's over 4 meV lower, so where moments are just setting in, a traction can be too high by a few per cent of the peak. PBEsol, RPBE and r²SCAN+rVV10 repeated the key energies, and the traction at r²SCAN's peak, as single points on its structures, strained to their own lattices, but for r²SCAN+rVV10, which is on r²SCAN's. The other functionals had the starting moments of r²SCAN's magnetic states, and tried no others. Bader's charges are from critic2. Neighbours are listed out to 2.72 Å, or to 1.22 times the nearest one's distance if that is more, and gaps are those on the k-mesh. There is no spin–orbit coupling, zero-point motion or temperature.", "known_errors": "Values of this sort haven't been checked against measurements. In a few tests, a finer k-mesh, a thicker slab or single points in a second code, our DFT code, moved a guest's change in the relaxed work by about 0.01 eV, or under 1% of its cell's work. A harder search of 9 random cases moved none by over 0.01 eV. Those forms are included, but a face, or a guest on a site, may have a lower one too. The changes in the rigid work and the traction depend far more on the guest's form, and on how it lies to the cut: with N in AlN, two equally low forms give the first as 0.0 and −1.0 eV. ", "doubts": ["Some of these results are doubtful; see the notes after them."], "agreement_on_that_change": "The methods agree on the sign. They span 0.14 eV, or 14% of their mean size.", "change_in_the_relaxed_work_percent": {"r2SCAN": -11.8, "PBEsol": -10.3, "RPBE": -14.4}, "change_in_the_rigid_work_eV_per_guest": {"r2SCAN": null, "PBEsol": -2.14, "RPBE": -2.24, "r2SCAN+rVV10": null}, "change_in_the_peak_traction_percent": {"r2SCAN": -16.7, "PBEsol": -16.4, "RPBE": -17.9, "r2SCAN+rVV10": -16.1}, "agreement_on_the_traction's_change": "The methods agree on the sign. They span 1.8 percentage points, or 11% of their mean size.", "relaxed_work_of_separation_J_per_m2": {"with_guests": {"r2SCAN": 3.68, "PBEsol": 3.77, "RPBE": 2.5, "r2SCAN+rVV10": 4.45}, "clean": {"r2SCAN": 4.17, "PBEsol": 4.2, "RPBE": 2.92, "r2SCAN+rVV10": 4.94}}, "peak_traction_GPa": {"with_guests": {"r2SCAN": 52.4, "PBEsol": 52.6, "RPBE": 45.4, "r2SCAN+rVV10": 54.5}, "clean": {"r2SCAN": 62.9, "PBEsol": 63.0, "RPBE": 55.3, "r2SCAN+rVV10": 65.0}}, "cut": {"bonds_broken_in_the_cell": "8 Ta–N of 2.23 Å", "outermost_atoms": "4 N on the upper face and 4 Ta on the lower", "gap_between_its_atomic_planes_ang": 1.7}, "perfect_crystal_r2SCAN": {"space_group": "P-6m2 (187)", "conventional_cell_to_which_the_indices_refer": {"a_ang": 2.936, "c_ang": 2.885, "gamma": 120.0}, "atoms": [{"element": "Ta", "neighbours_ang": "6 N at 2.226", "bader_charge_e": 1.64}, {"element": "N", "neighbours_ang": "6 Ta at 2.226", "bader_charge_e": -1.64}]}, "guest_in_the_crystal_r2SCAN": {"distance_from_the_cut's_middle_ang": 0.85, "neighbours_ang": "6 N at 2.218", "bader_charge_e": 0.91, "expansion_along_the_normal_ang": -0.02, "starts_on_the_coarser_mesh": [{"start": "one of the search's", "ended": "as the one given"}], "structure": {"cell_ang": [[0.0, -5.872, 0.0], [5.769, -2.936, 0.0], [0.0, -1.468, 12.688]], "atoms_ang": ["N -1.435 0.008 1.679", "Ta 0.000 -2.941 3.365", "N -1.438 -1.468 4.215", "Ta 0.000 -4.403 5.924", "N -1.440 -2.935 6.770", "Ta 0.000 -5.871 8.462", "N -1.437 -4.406 9.319", "Ta 0.000 -7.347 11.009", "N -1.441 -5.872 11.856", "Ta 2.881 -1.468 0.837", "N 1.435 0.008 1.679", "Ta 2.885 -2.936 3.382", "N 1.438 -1.468 4.215", "Ta 2.884 -4.404 5.921", "N 1.440 -2.935 6.770", "Ta 2.885 -5.872 8.463", "N 1.437 -4.406 9.319", "Ta 2.884 -7.339 11.001", "N 1.441 -5.872 11.856", "Ta 5.769 -1.468 0.853", "N 4.335 -0.008 1.679", "Ta 5.769 -2.931 3.364", "N 4.337 -1.468 4.220", "Ta 5.769 -4.404 5.917", "N 4.328 -2.937 6.770", "Ta 5.769 -5.872 8.467", "N 4.333 -4.401 9.319", "Ta 5.769 -7.332 11.009", "N 4.343 -5.872 11.841", "Ta 8.657 -1.468 0.837", "N 7.203 -0.008 1.679", "Ta 8.654 -2.936 3.382", "N 7.201 -1.468 4.220", "Ta 8.655 -4.404 5.921", "N 7.210 -2.937 6.770", "Ta 8.653 -5.872 8.463", "N 7.206 -4.401 9.319", "Ta 8.654 -7.339 11.001", "N 7.195 -5.872 11.841", "Re 0.000 -1.468 0.846"]}}, "guest_on_a_face_r2SCAN": {"face": "lower", "height_over_the_host's_outermost_atom_ang": -0.56, "neighbours_ang": "4 N at 2.124", "bader_charge_e": 0.54, "moment_muB": 0.26, "work_function_eV": {"upper_face": 5.45, "lower_face": 4.14}, "moment_muB_per_cell": 0.71, "starts_on_the_coarser_mesh": [{"start": "one of the search's", "energy_eV": 0.01}, {"start": "a trial of moments", "ended": "as the one given"}], "structure": {"cell_ang": [[0.0, -5.872, 0.0], [5.769, -2.936, 0.0], [0.0, 0.0, 23.5]], "atoms_ang": ["N 0.017 0.001 5.960", "Ta 0.000 -2.933 8.764", "N -1.438 -1.469 9.653", "Ta 0.001 -4.405 11.335", "N -1.441 -2.937 12.183", "Ta 0.001 -5.872 13.893", "N -1.441 -4.405 14.727", "Ta 0.000 -7.340 16.488", "N -1.441 -5.873 17.087", "Ta 4.292 -1.469 6.409", "N 2.870 0.001 5.960", "Ta 2.886 -2.933 8.764", "N 1.443 -1.469 9.651", "Ta 2.885 -4.405 11.335", "N 1.443 -2.937 12.183", "Ta 2.886 -5.872 13.893", "N 1.443 -4.405 14.726", "Ta 2.886 -7.340 16.488", "N 1.443 -5.873 17.087", "Ta 7.212 -1.469 6.396", "N 5.786 -0.003 5.960", "Ta 5.770 -2.940 8.764", "N 4.324 -1.469 9.653", "Ta 5.770 -4.405 11.335", "N 4.328 -2.937 12.183", "Ta 5.770 -5.873 13.893", "N 4.327 -4.405 14.727", "Ta 5.769 -7.340 16.489", "N 4.328 -5.873 17.087", "Ta 10.132 -1.469 6.409", "N 8.639 -0.003 5.960", "Ta 8.655 -2.940 8.764", "N 7.212 -1.469 9.650", "Ta 8.655 -4.405 11.335", "N 7.212 -2.937 12.183", "Ta 8.655 -5.873 13.893", "N 7.212 -4.405 14.725", "Ta 8.655 -7.340 16.489", "N 7.212 -5.872 17.087", "Re 1.443 -1.469 6.521"]}}, "clean_slab_r2SCAN": {"work_function_eV": {"upper_face": 5.45, "lower_face": 3.86}, "largest_move_from_the_crystal's_sites_ang": 1.84}, "rigid_opening_with_guests_r2SCAN": {"columns": ["opening_ang", "energy_J_per_m2", "traction_GPa", "largest_moment_muB"], "rows": ["0 | 0.0 | -0.04 | –", "0.25 | 0.652 | 44.0 | –", "0.45 | 1.578 | 51.1 | 0.66", "0.56 | 2.15 | 52.4 | 0.66", "0.65 | 2.618 | 51.2 | 0.64", "0.9 | 3.763 | 39.8 | –", "1.4 | 5.038 | 12.1 | 0.53", "2.2 | 5.473 | 2.47 | 0.52", "apart | 5.703 | – | 0.47"]}, "rigid_opening_clean_r2SCAN": {"columns": ["opening_ang", "energy_J_per_m2", "traction_GPa", "largest_moment_muB"], "rows": ["0 | 0.0 | 0.01 | –", "0.25 | 0.727 | 50.0 | –", "0.45 | 1.879 | 62.3 | –", "0.51 | 2.256 | 62.9 | –", "0.65 | 3.128 | 60.9 | –", "0.9 | 4.535 | 50.7 | –", "1.4 | 6.119 | 12.6 | 0.72", "2.2 | 6.695 | 3.99 | 0.78", "apart | 6.938 | – | 0.2"]}, "notes_on_the_results": {"doubts": ["From either of two starts, a single point for PBEsol's value kept under half the moments of the state that it repeats, so it may be another magnetic state's.", "From either of two starts, a single point for RPBE's value kept under half the moments of the state that it repeats, so it may be another magnetic state's.", "r²SCAN gave the host's atoms at the faces moments of up to 0.47 μB, though the crystal isn't a magnet. It tends to overstate metals' magnetism.", "Even in the plane's own cell, the clean faces are a reconstruction that the search found, and which may need heat to form. Relaxed as they were cut, their work without spin is 1.98 J/m², or 48%, higher.", "In r²SCAN, with or without rVV10, the rigid cut's Ta face has several magnetic orders, and the cuts with and without the guest needn't be in the same one, so those two changes in the rigid work aren't given."]}, "run_times": ["r²SCAN relaxation of the crystal, in VASP (2 atoms): 229 s on 16 vCPUs (AMD EPYC).", "a search of cuts and their faces on the learned potential PET-MAD (10 atoms): 109 s on 16 vCPUs (AMD EPYC).", "r²SCAN relaxation of a slab, in VASP, 2 runs (10 atoms): 263 to 290 s each on 16 vCPUs (AMD EPYC).", "r²SCAN trial of moments, in VASP (10 atoms): 219 s on 16 vCPUs (AMD EPYC).", "r²SCAN relaxation of a slab, from a shake, in VASP (10 atoms): 478 s on 16 vCPUs (AMD EPYC).", "a search of faces in a wider cell on the learned potential PET-MAD (40 atoms): 562 s on 16 vCPUs (AMD EPYC).", "r²SCAN relaxation of a slab, in VASP, 3 runs (40 atoms): 622 to 2,308 s each on 32 vCPUs (AMD EPYC, Intel Xeon).", "r²SCAN trial of moments, in VASP, 3 runs (40 atoms): 1,151 to 1,871 s each on 32 vCPUs (AMD EPYC, Intel Xeon).", "r²SCAN relaxation of a slab, from a shake, in VASP (40 atoms): 2,639 s on 32 vCPUs (AMD EPYC).", "a search of a guest's sites on the learned potential PET-MAD (40 atoms): 101 s on 16 vCPUs (AMD EPYC).", "r²SCAN single point of the closed cell, in VASP, 3 runs (40 atoms): 424 to 1,433 s each on 32 vCPUs (AMD EPYC).", "r²SCAN single point of a slab, in VASP, 4 runs (40 atoms): 1,896 to 6,333 s each on 32 vCPUs (AMD EPYC).", "r²SCAN single point of a partly opened cut, in VASP, 14 runs (40 atoms): 965 to 5,594 s each on 32 vCPUs (AMD EPYC, Intel Xeon).", "PBEsol relaxation of the crystal, in VASP (2 atoms): 56 s on 16 vCPUs (AMD EPYC).", "PBEsol single point of the closed cell, in VASP, 2 runs (40 atoms): 699 to 804 s each on 32 vCPUs (AMD EPYC).", "PBEsol single point of a slab, in VASP, 7 runs (40 atoms): 795 to 3,847 s each on 32 vCPUs (AMD EPYC, Intel Xeon).", "PBEsol single point of a partly opened cut, in VASP, 3 runs (40 atoms): 984 to 2,848 s each on 32 vCPUs (AMD EPYC, Intel Xeon).", "RPBE relaxation of the crystal, in VASP (2 atoms): 53 s on 16 vCPUs (AMD EPYC).", "RPBE single point of the closed cell, in VASP, 2 runs (40 atoms): 761 to 1,027 s each on 32 vCPUs (AMD EPYC).", "RPBE single point of a slab, in VASP, 7 runs (40 atoms): 1,080 to 4,256 s each on 32 vCPUs (AMD EPYC, Intel Xeon).", "RPBE single point of a partly opened cut, in VASP, 2 runs (40 atoms): 906 to 1,454 s each on 32 vCPUs (Intel Xeon).", "r²SCAN+rVV10 single point of the closed cell, in VASP, 2 runs (40 atoms): 1,363 to 1,641 s each on 32 vCPUs (AMD EPYC).", "r²SCAN+rVV10 single point of a slab, in VASP, 4 runs (40 atoms): 2,311 to 4,403 s each on 32 vCPUs (AMD EPYC, Intel Xeon).", "r²SCAN+rVV10 single point of a partly opened cut, in VASP, 2 runs (40 atoms): 1,014 to 2,569 s each on 32 vCPUs (AMD EPYC, Intel Xeon).", "r²SCAN relaxation of the crystal with its guest, in VASP, 2 runs (40 atoms): 1,239 to 1,531 s each on 32 vCPUs (AMD EPYC)."]}